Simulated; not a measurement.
{"formula": "RhTi4S8", "space_group": "C2/m", "property": "orbital make-up of the electronic states", "method": {"name": "r²SCAN, with Löwdin's projections of the states", "program": "our DFT code", "known_error": "In our tests on 61 crystals, our DFT code and VASP agreed within 0.05 eV on a centre and 1 point on a share nine times in ten, but another choice of orbitals often changes a share by 10 to 60% of itself, and typically moves a centre by 0.1 eV, or by 0.3 for an early metal's d and 0.7 for a metal's p."}, "notes": ["Our DFT code projects the states on free atoms' orbitals, made orthogonal by Löwdin's method, and our own script averages over energy, so counts and shares are approximate.", "A shell's centre is the mean energy of the middle 80% of its filled states, over all its element's atoms, and its marks are the means around their 10% and 90% points. Its count includes its share of the bonds, so a formally empty shell has one too.", "Energies are from the Fermi level, and states are counted down to −12 eV, or −17 for Ti 3d and S 3p. A shell may have gaps between its marks, so its centre is a mean and needn't be a level. Weight in a distant band can pull a mark far out, and the centre too.", "Densities of states are of both spins, and are converged to about 5%, except beside narrow peaks and in dips. Those at the Fermi level are averaged over about 0.1 eV, so beside a steep edge they take in its tail.", "The rest of the states lies in shells that aren't named, such as most elements' outer s, or in no orbital, as between the atoms. Most metals' empty p shells aren't projected on, so their neighbours' counts and shares take in part of that weight."], "caution": "The crystal's structure or ground state is in some doubt; see the notes after the results.", "values": {"filled_shells": {"Rh 4d": {"electrons_per_atom": 7.9, "centre_eV": -3.09, "lower_mark_eV": -5.7, "upper_mark_eV": -1.0}, "Ti 3d": {"electrons_per_atom": 2.7, "centre_eV": -3.36, "lower_mark_eV": null, "upper_mark_eV": -0.4}, "S 3p": {"electrons_per_atom": 4.5, "centre_eV": -3.91, "lower_mark_eV": -5.9, "upper_mark_eV": -1.8}}, "states_at_the_fermi_level_per_eV_per_atom": 0.46, "mean_states_per_eV_per_atom_in_ranges_from_the_fermi_level": {"−1.5 to 0 eV": 0.32, "−0.3 to 0 eV": 0.5, "0 to 0.3 eV": 0.4, "0 to 1.5 eV": 0.8}, "shares_at_the_fermi_level_percent": {"Ti 3d": 58, "Rh 4d": 18, "S 3p": 18, "the rest": 6}, "states_at_the_fermi_level_per_eV_per_atom_of_its_element": {"Rh 4d": 1.11, "Ti 3d": 0.87, "S 3p": 0.13}}, "structure": {"cell": {"a": 11.423, "b": 6.856, "c": 8.148, "beta": 133.63}, "sites": [["Rh", "2a", 0, 0, 0], ["Ti", "4h", 0, 0.2603, 0.5], ["Ti", "4i", 0.2617, 0, 0.0053], ["S", "4i", 0.0311, 0, 0.3262], ["S", "4i", 0.4552, 0, 0.6661], ["S", "8j", 0.2077, 0.2449, 0.1685]], "relaxed_in": "r²SCAN", "starting_structure": "a guess, made by putting other elements into another crystal's structure, and relaxing or resizing it with learned potentials"}, "ground_state": {"method": "r²SCAN", "program": "our DFT code", "energy_above_hull_meV_per_atom": 0, "magnetic_order": "ferromagnetic", "kind_of_order_is_decided_in_this_method": false}, "notes_on_the_results": {"notes": ["Part of Ti 3d lies far down, among the s bands, which pull its lower mark down to −8.4 eV, so that isn't given as a value.", "Within 1.5 eV of the Fermi level the density of states, per eV and atom and averaged over about 0.1 eV, is highest (1.58) at +1.45 eV. Within 1.5 eV of the Fermi level it is lowest (0.014) at −0.85 eV.", "The remaining notes are on the crystal's structure and ground state.", "The magnetic order is undecided, since the lowest states are too close to rank with confidence. DFT often gives a metal weak moments that the real one lacks, so this one's may not be real."]}, "run_times": {"this_property": ["Our DFT code, r²SCAN single point with density of states, 2 runs (13 atoms, 13×13×13 k-mesh for the density of states, spin-polarised): 2.0 min (7×7×7 k-mesh) and 3.3 min (10×10×10 k-mesh) on 16 vCPUs (AMD EPYC)."]}}